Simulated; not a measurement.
{"series": "Adsorption of compounds of Al on hydroxylated bixbyite Y₂O₃(111), with 3.1 bridging OH per nm², beyond DFT", "what_changes": "the ligands", "about": "These values are gathered from the members' own records, and the series may have further members that aren't given here. A pair of members is compared in the methods that have both. The methods disagree on it if two put it in opposite orders, each by more than any stated margin, and it's otherwise too close to tell if one is within that margin. Signs are counted likewise. A percentage is null where the mean size is within the margin. Agreement between methods doesn't show that they're right.", "quantities": [{"quantity": "adsorption energy, in eV", "methods_and_checks": ["Plane-wave PAW DFT, with one adsorbate in a periodic slab's cell. A learned potential proposed the poses, r²SCAN+rVV10 relaxed the best, and the other functionals took its lowest structure, which they relaxed again on metals and left as it was elsewhere, so another form may be lower in them. Each value is for the lowest structure found in which the adsorbate stays whole, counted from the clean slab and the free adsorbate, and is negative for binding. A member that reacted in every start, or in effect in its lowest structure, is missing. Reactions weren't searched for and no barrier was calculated, so a member with no remark on a lower product may be only metastable too. Members can also differ in their cell, as each one's coverage shows, and unlike surfaces in their slab's thickness and in how fully they're ended. The methods beyond DFT are single points on r²SCAN+rVV10's structures. The RPA takes the whole slab and PBEsol's orbitals, and rSE adds renormalised single excitations. A CCSD(T)-corrected value is RPA+rSE's on the slab, or failing that r²SCAN+rVV10's, plus CCSD(T)'s difference from it on a capped cluster."], "members": [{"member": "AlCl3", "note": "0.5 per nm²; Al bonded to the surface's O at 1.73 Å, hydrogen-bonded; counted from the monomer, though its vapour can be largely dimers; in r²SCAN+rVV10 its class is unchecked against measurements; in RPA+rSE its class is unchecked against measurements", "RPA+rSE": -3.94, "RPA": -3.84, "r²SCAN+rVV10": -4.12, "rev-vdW-DF2": -3.69, "RPBE-D3": -3.57, "HSE06-D3": -4.35, "ωB97M-V": -4.16}, {"member": "AlMe2Cl", "note": "0.5 per nm²; Al bonded to the surface's O at 1.77 Å; counted from the monomer, though its vapour can be largely dimers; in r²SCAN+rVV10 its class is unchecked against measurements; in RPA+rSE its class is unchecked against measurements", "RPA+rSE": -3.22, "RPA": -3.09, "r²SCAN+rVV10": -3.38, "rev-vdW-DF2": -2.97, "RPBE-D3": -2.89, "HSE06-D3": -3.55, "ωB97M-V": -3.42}, {"member": "AlMe3", "note": "0.5 per nm²; Al bonded to the surface's O at 1.80 Å; counted from the monomer, though its vapour can be largely dimers; in r²SCAN+rVV10 its class is unchecked against measurements; in RPA+rSE its class is unchecked against measurements", "RPA+rSE": -2.64, "RPA": -2.46, "r²SCAN+rVV10": -2.79, "rev-vdW-DF2": -2.38, "RPBE-D3": -2.34, "HSE06-D3": -2.92, "ωB97M-V": -2.79}], "agreement": {"margin": 0.05, "all methods": {"on_each_member's_sign": {"agree": 3, "disagree": 0}, "on_each_pair's_order": {"agree": 3, "disagree": 0}}, "RPA against RPA+rSE": {"on_each_member's_sign": {"agree": 3, "disagree": 0}, "on_each_pair's_order": {"agree": 3, "disagree": 0}, "mean_difference": 0.137, "mean_absolute_difference_as_percent_of_the_mean_size": 4.2, "mean_absolute_difference_in_changes_between_members_as_percent_of_their_mean_size": 6.2}, "r²SCAN+rVV10 against RPA+rSE": {"on_each_member's_sign": {"agree": 3, "disagree": 0}, "on_each_pair's_order": {"agree": 3, "disagree": 0}, "mean_difference": -0.163, "mean_absolute_difference_as_percent_of_the_mean_size": 5.0, "mean_absolute_difference_in_changes_between_members_as_percent_of_their_mean_size": 2.3}, "rev-vdW-DF2 against RPA+rSE": {"on_each_member's_sign": {"agree": 3, "disagree": 0}, "on_each_pair's_order": {"agree": 3, "disagree": 0}, "mean_difference": 0.253, "mean_absolute_difference_as_percent_of_the_mean_size": 7.8, "mean_absolute_difference_in_changes_between_members_as_percent_of_their_mean_size": 0.8}, "RPBE-D3 against RPA+rSE": {"on_each_member's_sign": {"agree": 3, "disagree": 0}, "on_each_pair's_order": {"agree": 3, "disagree": 0}, "mean_difference": 0.333, "mean_absolute_difference_as_percent_of_the_mean_size": 10.2, "mean_absolute_difference_in_changes_between_members_as_percent_of_their_mean_size": 5.4}, "HSE06-D3 against RPA+rSE": {"on_each_member's_sign": {"agree": 3, "disagree": 0}, "on_each_pair's_order": {"agree": 3, "disagree": 0}, "mean_difference": -0.34, "mean_absolute_difference_as_percent_of_the_mean_size": 10.4, "mean_absolute_difference_in_changes_between_members_as_percent_of_their_mean_size": 10.0}, "ωB97M-V against RPA+rSE": {"on_each_member's_sign": {"agree": 3, "disagree": 0}, "on_each_pair's_order": {"agree": 3, "disagree": 0}, "mean_difference": -0.19, "mean_absolute_difference_as_percent_of_the_mean_size": 5.8, "mean_absolute_difference_in_changes_between_members_as_percent_of_their_mean_size": 5.4}}}]}